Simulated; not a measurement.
{"series": "Covers on the 2.95 nm (110) film of RuAl (CsCl type)", "what_changes": "the element on its upper face, at 7.9 atoms per nm²", "about": "These values are gathered from the members' own records, and the series may have further members that aren't given here. A pair of members is compared in the methods that have both. The methods disagree on it if two put it in opposite orders, each by more than any stated margin, and it's otherwise too close to tell if one is within that margin. Signs are counted likewise. A percentage is null where the mean size is within the margin. Agreement between methods doesn't show that they're right.", "quantities": [{"quantity": "the change in the ballistic conductance along [001], in % of the bare film's", "methods_and_checks": ["Plane-wave DFT in VASP, for perfect, free-standing cuts through the crystal, relaxed in r²SCAN, and scaled to each other method's lattice. The cover has one atom in each repeat of the bare film, or 7.9 per nm². It's perfectly ordered, so it changes the bands but scatters nothing. Its atoms lie 3.0 Å apart, in rows that are 4.2 Å apart and run at 0° to [001] and 90° to [1-10]. Sizes are nominal. The ballistic conductance counts the open channels at 300 K, and isn't a resistivity. It hasn't been checked against measurements."], "members": [{"member": "F", "note": "It has moments in r²SCAN, unlike the bulk in these runs. r²SCAN tends to overestimate a metal's moments, so they may be too large or spurious. The methods differ by over half on the largest moment, which is part of their spread.", "r²SCAN": -3.0, "PBEsol": -2.0, "RPBE": -2.0}, {"member": "H", "note": "Of the bare film. It has moments in r²SCAN, unlike the bulk in these runs. r²SCAN tends to overestimate a metal's moments, so they may be too large or spurious. Of the bare film. The methods differ by over half on the largest moment, which is part of their spread.", "r²SCAN": -4.0, "PBEsol": -4.0, "RPBE": -5.0}, {"member": "N", "note": "It has moments in r²SCAN, unlike the bulk in these runs. r²SCAN tends to overestimate a metal's moments, so they may be too large or spurious. The methods differ by over half on the largest moment, which is part of their spread.", "r²SCAN": -9.0, "PBEsol": -8.0, "RPBE": -9.0}, {"member": "O", "note": "It has moments in r²SCAN, unlike the bulk in these runs. r²SCAN tends to overestimate a metal's moments, so they may be too large or spurious. The methods differ by over half on the largest moment, which is part of their spread.", "r²SCAN": -4.0, "PBEsol": -2.0, "RPBE": -3.0}], "agreement": {"margin": 3.0, "all methods": {"on_each_member's_sign": {"agree": 2, "disagree": 0, "too_close_to_tell": 2}, "on_each_pair's_order": {"agree": 3, "disagree": 0, "too_close_to_tell": 3}}, "PBEsol against r²SCAN": {"on_each_member's_sign": {"agree": 2, "disagree": 0, "too_close_to_tell": 2}, "on_each_pair's_order": {"agree": 3, "disagree": 0, "too_close_to_tell": 3}, "mean_difference": 1.0, "mean_absolute_difference_as_percent_of_the_mean_size": 20.0, "mean_absolute_difference_in_changes_between_members_as_percent_of_their_mean_size": null}, "RPBE against r²SCAN": {"on_each_member's_sign": {"agree": 2, "disagree": 0, "too_close_to_tell": 2}, "on_each_pair's_order": {"agree": 3, "disagree": 0, "too_close_to_tell": 3}, "mean_difference": 0.25, "mean_absolute_difference_as_percent_of_the_mean_size": 15.0, "mean_absolute_difference_in_changes_between_members_as_percent_of_their_mean_size": null}}}, {"quantity": "the change in the ballistic conductance along [1-10], in % of the bare film's", "methods_and_checks": ["Plane-wave DFT in VASP, for perfect, free-standing cuts through the crystal, relaxed in r²SCAN, and scaled to each other method's lattice. The cover has one atom in each repeat of the bare film, or 7.9 per nm². It's perfectly ordered, so it changes the bands but scatters nothing. Its atoms lie 3.0 Å apart, in rows that are 4.2 Å apart and run at 0° to [001] and 90° to [1-10]. Sizes are nominal. The ballistic conductance counts the open channels at 300 K, and isn't a resistivity. It hasn't been checked against measurements."], "members": [{"member": "F", "note": "It has moments in r²SCAN, unlike the bulk in these runs. r²SCAN tends to overestimate a metal's moments, so they may be too large or spurious. The methods differ by over half on the largest moment, which is part of their spread.", "r²SCAN": -8.0, "PBEsol": -10.0, "RPBE": -10.0}, {"member": "H", "note": "Of the bare film. It has moments in r²SCAN, unlike the bulk in these runs. r²SCAN tends to overestimate a metal's moments, so they may be too large or spurious. Of the bare film. The methods differ by over half on the largest moment, which is part of their spread.", "r²SCAN": -7.0, "PBEsol": -8.0, "RPBE": -9.0}, {"member": "N", "note": "It has moments in r²SCAN, unlike the bulk in these runs. r²SCAN tends to overestimate a metal's moments, so they may be too large or spurious. The methods differ by over half on the largest moment, which is part of their spread.", "r²SCAN": -16.0, "PBEsol": -17.0, "RPBE": -17.0}, {"member": "O", "note": "It has moments in r²SCAN, unlike the bulk in these runs. r²SCAN tends to overestimate a metal's moments, so they may be too large or spurious. The methods differ by over half on the largest moment, which is part of their spread.", "r²SCAN": -10.0, "PBEsol": -10.0, "RPBE": -10.0}], "agreement": {"margin": 3.0, "all methods": {"on_each_member's_sign": {"agree": 4, "disagree": 0}, "on_each_pair's_order": {"agree": 3, "disagree": 0, "too_close_to_tell": 3}}, "PBEsol against r²SCAN": {"on_each_member's_sign": {"agree": 4, "disagree": 0}, "on_each_pair's_order": {"agree": 3, "disagree": 0, "too_close_to_tell": 3}, "mean_difference": -1.0, "mean_absolute_difference_as_percent_of_the_mean_size": 9.8, "mean_absolute_difference_in_changes_between_members_as_percent_of_their_mean_size": 20.7}, "RPBE against r²SCAN": {"on_each_member's_sign": {"agree": 4, "disagree": 0}, "on_each_pair's_order": {"agree": 3, "disagree": 0, "too_close_to_tell": 3}, "mean_difference": -1.25, "mean_absolute_difference_as_percent_of_the_mean_size": 12.2, "mean_absolute_difference_in_changes_between_members_as_percent_of_their_mean_size": 24.1}}}]}